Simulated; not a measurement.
{"formula": "Ta2S3", "space_group": "P6_322", "property": "effective masses", "method": {"name": "r²SCAN without spin–orbit coupling or phonons, as the bare bands' conductivity masses, averaged over each edge's carriers at 300 K", "program": "The DFT code and BoltzTraP2 26.3.1", "known_error": "We have no test on magnets, whose masses depend strongly on the functional."}, "notes": ["A carrier's mass is the harmonic mean over directions.", "The distance to the next band is the least at one k-point, among the states within 0.1 eV of the edge.", "The moments are held in their order, which a real crystal may have lost at 300 K. Another order, even of nearly the same energy, can halve or double a heavy mass.", "The remaining notes are on the crystal's structure and ground state.", "The magnetic orders were compared without spin–orbit coupling, which is strong on Ta, and can change which is lowest.", "r²SCAN can choose the wrong magnetic order, or give one to a crystal that really has none."], "caution": "Some of these results are doubtful; see the notes after them.", "values": {"electron_mass_mₑ": 0.7, "electron_masses_by_direction_mₑ": {"in the ab plane": 0.88, "along c": 0.5}, "electron_density_of_states_mass_mₑ": 1.4, "effective_density_of_conduction_states_at_300_K_per_cm3": 4.3e+19, "conduction_bottom_at": "M", "distance_to_the_next_conduction_band_of_its_spin_eV": 0.38, "hole_mass_mₑ": 0.65, "hole_masses_by_direction_mₑ": {"in the ab plane": 0.68, "along c": 0.59}, "hole_density_of_states_mass_mₑ": 0.8, "effective_density_of_valence_states_at_300_K_per_cm3": 1.8e+19, "valence_top_at": "Γ", "distance_to_the_next_valence_band_of_its_spin_eV": 0.0}, "structure": {"cell": {"a": 5.763, "c": 12.631}, "sites": [["Ta", "2a", 0, 0, 0], ["Ta", "2c", "1/3", "2/3", 0.25], ["Ta", "4f", "1/3", "2/3", 0.5024], ["S", "12i", -0.0014, 0.3316, 0.8754]], "relaxed_in": "r²SCAN", "starting_structure": "a guess, made by putting other elements into another crystal's structure, and relaxing or resizing it with learned potentials"}, "ground_state": {"method": "r²SCAN", "program": "dft", "energy_above_hull_meV_per_atom": 0, "magnetic_order": "antiferromagnetic"}, "notes_on_the_results": {"notes": ["Spin–orbit coupling, which is left out, takes much of r²SCAN's gap, so the real masses may be far from these, and even several times lighter.", "The gap of these bands, 0.23 eV, is well under HSE06's, 0.48, but HSE06 can overstate the gaps of such compounds, so either may be the nearer.", "The real crystal may be a metal, without these band edges.", "The remaining notes are on the crystal's structure and ground state.", "Calculated moments can open a gap as narrow as this crystal's in one that is really a metal, as r²SCAN's do in TaSe₂, though a real gap may also be wider."]}, "run_times": {"this_property": ["r²SCAN single point with band energies, 6 runs (20 atoms, 147 k-points, spin-polarised): from 22 s (bands at 28 k-points) to 1.8 min (bands at 320 k-points) on 16 vCPUs (AMD EPYC), summing to 6.3 min.", "BoltzTraP2, band interpolation and Boltzmann transport (20 atoms, 12 bands, 325 irreducible k-points): 36 s on 4 vCPUs (Intel Xeon).", "Together these used 1.7 vCPU-hours."]}}